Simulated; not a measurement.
{"property": "segregation of a dopant, solute or vacancy to a planar fault", "host": "InP", "host_structure": "zinc-blende", "fault": "coherent twin boundary on (1 1 1)", "guest": "Cd on a site of In, at a charge of −1", "series": ["Guests on sites of In at the coherent twin boundary on (1 1 1) in zinc-blende InP"], "definition": "A segregation energy is that of the cell with the guest at a site, less that with it at the reference, 8.2 Å from the fault's middle. A negative one means that the fault binds the guest. The twin is a rotated one, which keeps the crystal's polarity. The cell has a uniform background of opposite charge, and no free carriers. The record is for this charge alone, which needn't be the stable one. The fault is polar: in r²SCAN an electron's potential energy steps by +0.015 eV across it, as the height rises towards the cation face. So a negative guest lies 0.015 eV higher anywhere above the fault, until free carriers screen the step. Its energies are shifted to count from the crystal on the other side, with the repeated cell's own field taken out. Every method takes r²SCAN's step, so they agree more than they otherwise would. ", "method": "r²SCAN in VASP 6.6.1, with plane waves and PAW, in a fixed periodic cell of 240 sites, in which the faults lie 17 Å apart and the guest 14.6 Å from its images. The learned potential PET-MAD, which knows no charge, relaxed 20 starts, with the guest or its neighbours pushed off each site. r²SCAN relaxed every atom, from each ideal site, shaken and without symmetry. It took the PAW files P, In and Cd, and our own optimiser moved the atoms. Any Bader charges are critic2's, on VASP's grid, and any moments are within the PAW spheres. The plane waves had a cutoff of 350 eV, with Gaussian smearing of 0.01 eV, and energies are taken to zero width. The k-mesh was 2×2×1, shifted off Γ. Each final structure was run with and without spin, unless it had closed shells and a gap of over 0.4 eV, and the lower state kept. HSE06 and PBEsol repeated the main sites as single points on r²SCAN's structures, at 350 and 350 eV. The structures were scaled by 0.998 for PBEsol, which brings the pure host to that functional's own volume. HSE06 began from r²SCAN's spin, at the one k-point (¼, ¼, ¼) and with a coarser grid for the orbitals, and its energies add r²SCAN's change from those to its own mesh and grid. There is no spin–orbit coupling, and no vibration or temperature. Neighbours are listed out to 3.14 Å, or to 1.22 times the nearest one's distance if that is more. The clean fault's and the perfect crystal's values are from smaller cells, with their own meshes and cutoffs. VASP's warning BRMIX is harmless where it comes from starting a charged cell with neutral atoms' densities.", "known_errors": "No segregation energy has been checked against a measurement. Wider or longer cells moved ten guests' energies by 0.003 eV (3%) on average, and at most by 0.019. A search with about three times the starts, and harder shakes, changed one of 32 cases drawn at random by over 0.01 eV: an interstitial H, by 0.08. None of those guests had a lone pair. Any checks and tests that are quoted were made in another program, our DFT code, on like cells. On 33 cases in semiconductors, the two programs' segregation energies differed on average by 0.005 eV (2%) in r²SCAN and 0.004 (2%) in HSE06, and at most by 0.04 of 1.5 eV.", "segregation_energy_on_the_site_nearest_the_fault's_middle_eV": {"r2SCAN": 0.004, "HSE06": 0.002, "PBEsol": 0.007}, "agreement": "Every method is within 0.01 of zero.", "lowest_site_near_the_fault": {"height_ang": -4.73, "segregation_energy_eV": {"r2SCAN": 0.0, "HSE06": -0.001, "PBEsol": 0.0}}, "sites": [{"height_ang": -1.29, "segregation_energy_eV": {"r2SCAN": 0.004, "HSE06": 0.002, "PBEsol": 0.007}, "r2SCAN": {"without_the_guest": {"stacking": "hexagonal", "neighbours_ang": "3 P at 2.576, 1 P at 2.582"}, "neighbours_ang": "3 P at 2.565, 1 P at 2.572", "move_off_the_site_ang": 0.0, "bader_charge_e": 0.6, "gap_on_a_mesh_that_misses_the_band_edges_eV": 1.54}}, {"height_ang": 2.15, "segregation_energy_eV": {"r2SCAN": 0.021, "HSE06": 0.021, "PBEsol": 0.022}, "r2SCAN": {"without_the_guest": {"stacking": "cubic", "neighbours_ang": "4 P at 2.574"}, "neighbours_ang": "4 P at 2.564", "move_off_the_site_ang": 0.0, "bader_charge_e": 0.6, "gap_on_a_mesh_that_misses_the_band_edges_eV": 1.54}}, {"height_ang": -4.73, "segregation_energy_eV": {"r2SCAN": 0.0, "HSE06": -0.001, "PBEsol": 0.0}, "r2SCAN": {"without_the_guest": {"stacking": "cubic", "neighbours_ang": "4 P at 2.575"}, "neighbours_ang": "4 P at 2.562", "move_off_the_site_ang": 0.01, "bader_charge_e": 0.6, "gap_on_a_mesh_that_misses_the_band_edges_eV": 1.55}}, {"height_ang": 5.58, "segregation_energy_eV": {"r2SCAN": 0.016}, "r2SCAN": {"without_the_guest": {"stacking": "cubic", "neighbours_ang": "4 P at 2.575"}, "neighbours_ang": "4 P at 2.562", "move_off_the_site_ang": 0.0, "bader_charge_e": 0.6, "gap_on_a_mesh_that_misses_the_band_edges_eV": 1.55}}, {"height_ang": -8.16, "role": "the reference", "stands_at_eV": 0.0, "r2SCAN": {"without_the_guest": {"stacking": "cubic", "neighbours_ang": "4 P at 2.575"}, "neighbours_ang": "3 P at 2.562, 1 P at 2.567", "move_off_the_site_ang": 0.0, "bader_charge_e": 0.6, "gap_on_a_mesh_that_misses_the_band_edges_eV": 1.56}}], "clean_fault_r2SCAN": {"energy_mJ_per_m2": 8.3, "expansion_along_the_normal_ang": 0.007, "volume_for_each_site_ang3": 26.29}, "perfect_crystal_r2SCAN": {"space_group": "F-43m (216)", "unstrained_cell_to_which_the_indices_refer": {"a_ang": 5.946, "b_ang": 5.946, "c_ang": 5.946, "alpha": 90.0, "beta": 90.0, "gamma": 90.0}, "bulk_modulus_at_fixed_shape_and_sites_GPa": 70, "unstrained_gap_on_its_own_denser_mesh_eV": 0.94}, "structures_r2SCAN": {"about": "The atoms are those nearest the guest, in Å from it, with z along the fault's normal.", "cell_ang": [[12.614, -7.283, 0.0], [0.0, 14.566, 0.0], [0.0, 0.0, 34.347]], "at_a_height_of_-1.29_ang": ["Cd 0.000 0.000 0.000", "P 2.092 1.208 -0.860", "P 0.001 -2.417 -0.860", "P -2.092 1.208 -0.861", "P -0.001 0.000 2.572", "In 2.074 1.198 3.432", "In 2.113 3.612 -0.021", "In 4.185 0.024 -0.021", "In -0.002 -2.396 3.432", "In -2.076 1.197 3.431", "In -2.072 -3.637 -0.021", "In 2.072 -3.637 -0.020", "In -4.185 0.024 -0.022", "In -2.115 3.612 -0.021", "In 2.111 1.219 -3.404", "In -0.001 -2.439 -3.403", "In -2.113 1.219 -3.404"], "at_the_reference": ["Cd 0.000 0.000 0.000", "P -2.090 1.209 -0.850", "P 0.003 -2.416 -0.850", "P 2.094 1.208 -0.850", "P 0.004 -0.002 2.567", "In -2.110 1.221 -3.394", "In 0.004 -2.439 -3.394", "In -2.070 -1.199 3.429", "In 2.117 1.221 -3.393", "In -4.182 0.024 -0.015", "In 0.005 2.393 3.429", "In -2.109 3.612 -0.015", "In 2.078 -1.198 3.428", "In -2.067 -3.638 -0.015", "In 2.119 3.612 -0.015", "In 2.075 -3.637 -0.016", "In 4.189 0.025 -0.015"]}, "run_times": ["r²SCAN relaxation of the perfect crystal, in VASP (2 atoms): 128 s on 16 vCPUs (AMD EPYC).", "r²SCAN relaxation of a fault, with single points of it and of the perfect crystal, in VASP, 2 runs (20 to 40 atoms): 197 to 671 s each on 32 vCPUs (AMD EPYC).", "a search of a guest's sites and forms on the learned potential PET-MAD (240 atoms): 122 s on 16 vCPUs (AMD EPYC).", "r²SCAN runs of the wide cell without a guest, in VASP, 2 runs (240 atoms): 979 to 3,933 s each on 32 vCPUs (AMD EPYC).", "r²SCAN relaxation and single point of a guest at one site, in VASP, 5 runs (240 atoms): 2,613 to 5,705 s each on 32 vCPUs (AMD EPYC).", "HSE06 single points on r²SCAN's structures, in VASP, 4 runs (240 atoms): 5,351 to 6,193 s each on 32 vCPUs (AMD EPYC, Intel Xeon).", "PBEsol search for the perfect crystal's volume, in VASP (2 atoms): 20 s on 16 vCPUs (AMD EPYC).", "PBEsol single points on r²SCAN's structures, in VASP, 4 runs (240 atoms): 439 to 748 s each on 32 vCPUs (AMD EPYC)."]}